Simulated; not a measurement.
{"formula": "Fr2TlBr3", "space_group": "C2/m", "property": "orbital make-up of the electronic states", "method": {"name": "r²SCAN+rVV10, with Löwdin's projections of the states", "program": "our DFT code", "known_error": "In our tests on 61 crystals, our DFT code and VASP agreed within 0.05 eV on a centre and 1 point on a share nine times in ten, but another choice of orbitals often changes a share by 10 to 60% of itself, and typically moves a centre by 0.1 eV, or by 0.3 for an early metal's d and 0.7 for a metal's p."}, "notes": ["Our DFT code projects the states on free atoms' orbitals, made orthogonal by Löwdin's method, and our own script averages over energy, so counts and shares are approximate.", "A shell's centre is the mean energy of the middle 80% of its filled states, over all its element's atoms, and its marks are the means around their 10% and 90% points. Its count includes its share of the bonds, so a formally empty shell has one too.", "Energies are from the valence-band top, and states are counted down to −17 eV. A shell may have gaps between its marks, so its centre is a mean and needn't be a level. Weight in a distant band can pull a mark far out, and the centre too.", "The shares of the highest filled and the lowest empty state are means over any states that are degenerate with them. Those within 0.3 eV can differ, since a flatter band nearby can outweigh that state.", "These states are calculated without spin–orbit coupling, which would split Br 4p and Tl 6p.", "The remaining notes are on the crystal's structure and ground state.", "Nearly all the compounds of Fr from which the hull is built are copies of like elements' compounds, so a missing competing phase is likelier than usual.", "Without spin–orbit coupling, the gap in r²SCAN+rVV10 of a halide of Tl or Pb is typically about 10% too narrow.", "With spin–orbit coupling a gap in r²SCAN+rVV10 is usually too narrow, so it needn't be nearer the real one than the gap without."], "caution": "Some of these results are doubtful; see the notes after them.", "structure": {"cell": {"a": 8.693, "b": 15.005, "c": 8.711, "beta": 109.41}, "sites": [["Fr", "2a", 0, 0, 0], ["Fr", "2d", 0, 0.5, 0.5], ["Fr", "4g", 0, 0.3412, 0], ["Tl", "4h", 0, 0.1688, 0.5], ["Br", "4i", 0.2189, 0, 0.7209], ["Br", "8j", 0.2453, 0.1766, 0.2675]], "relaxed_in": "r²SCAN+rVV10", "starting_structure": "a guess, made by putting other elements into another crystal's structure, with its cell estimated from like compounds, by learned potentials and a fit to DFT's volumes"}, "values": {"filled_shells": {"Tl 6s": {"electrons_per_atom": 2.0, "centre_eV": -3.29, "lower_mark_eV": -4.0, "upper_mark_eV": -0.1}, "Tl 6p": {"electrons_per_atom": 0.8, "centre_eV": null, "lower_mark_eV": null, "upper_mark_eV": -1.1}, "Br 4p": {"electrons_per_atom": 5.6, "centre_eV": -1.05, "lower_mark_eV": -1.9, "upper_mark_eV": -0.5}}, "shares_within_0.3_eV_of_the_valence_band_top_percent": {"Br 4p": 74, "Tl 6s": 23, "the rest": 3}, "shares_within_0.3_eV_of_the_conduction_band_bottom_percent": {"Tl 6p": 52, "Br 4p": 5, "Tl 6s": 1, "the rest": 42}, "shares_of_the_highest_filled_state_percent": {"Br 4p": 73, "Tl 6s": 24, "the rest": 3}, "shares_of_the_lowest_empty_state_percent": {"Tl 6p": 50, "Br 4p": 5, "the rest": 45}}, "ground_state": {"method": "r²SCAN+rVV10", "program": "our DFT code", "energy_above_hull_meV_per_atom": 61, "magnetic_order": "none"}, "notes_on_the_results": {"notes": ["Part of Tl 6p lies far down, among the s bands, which pull its lower mark down to −13.3 eV, and can pull its centre too, which comes out at −3.07 eV, so neither is given as a value.", "The rest of the states lies in shells that aren't named, such as most elements' outer s, or in no orbital, as between the atoms. At the conduction-band bottom it is so large that the named shells are a poor description. Most metals' empty p shells aren't projected on, so their neighbours' counts and shares take in part of that weight."]}, "run_times": {"this_property": ["Our DFT code, r²SCAN+rVV10 single point with density of states (12 atoms, 48 k-points, 448-point k-mesh for the density of states): 48 s on 16 vCPUs (Intel Xeon)."]}}